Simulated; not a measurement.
{"formula": "Cs3Tm(PO4)2", "space_group": "P-3m1", "property": "Bader charges", "method": {"name": "r²SCAN, with Bader's analysis of the density", "program": "our DFT code", "known_error": "In our tests on ten compounds of lanthanides with 4f in the core, our DFT code's charge on the lanthanide was 0.03 to 0.08 e higher than VASP's, and no other element's differed by more."}, "notes": ["A Bader charge is not an oxidation state: in a salt it's usually smaller, and in an alloy it also counts how the atoms share the space.", "Our own script averages the atoms' charges, and gives any maximum of the density on a bond between two like atoms of a non-metal or metalloid to those atoms.", "The remaining notes are on the crystal's structure and ground state.", "Tm is calculated as trivalent, with its 4f electrons held in the core, so their moment and levels are left out. Its PAW file is pslibrary's, regenerated with an added f projector that was set by agreement with VASP.", "Tm's empty 4f level may really lie below the conduction band, and narrow the gap.", "The gap in r²SCAN is usually too narrow, unless a real 4f level lies inside it."], "structure": {"cell": {"a": 5.724, "c": 8.569}, "sites": [["Cs", "1a", 0, 0, 0], ["Cs", "2d", "1/3", "2/3", 0.2279], ["Tm", "1b", 0, 0, 0.5], ["P", "2d", "1/3", "2/3", 0.704], ["O", "2d", "1/3", "2/3", 0.8822], ["O", "6i", 0.1856, 0.8144, 0.6439]], "relaxed_in": "r²SCAN", "starting_structure": "a guess, made by putting other elements into another crystal's structure, and relaxing or resizing it with learned potentials"}, "values": {"mean_charges_e": {"Cs": 0.87, "Tm": 2.32, "P": 3.86, "O": -1.58}, "mean_basin_volumes_Å3": {"Cs": 31.8, "Tm": 12.4, "P": 2.7, "O": 16.2}}, "ground_state": {"method": "r²SCAN", "program": "our DFT code", "energy_above_hull_meV_per_atom": 0, "magnetic_order_without_4f_moments": "none"}, "run_times": {"this_property": ["Our DFT code, r²SCAN single point with Bader charges (14 atoms, 240 k-points): 33 s on 4 vCPUs (Intel Xeon)."]}}